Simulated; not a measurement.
{"formula": "Sc8PtAu2", "space_group": "C2/m", "property": "orbital make-up of the electronic states", "method": {"name": "r²SCAN, with Löwdin's projections of the states", "program": "our DFT code", "known_error": "In our tests on 61 crystals, our DFT code and VASP agreed within 0.05 eV on a centre and 1 point on a share nine times in ten, but another choice of orbitals often changes a share by 10 to 60% of itself, and typically moves a centre by 0.1 eV, or by 0.3 for an early metal's d and 0.7 for a metal's p."}, "notes": ["Our DFT code projects the states on free atoms' orbitals, made orthogonal by Löwdin's method, and our own script averages over energy, so counts and shares are approximate.", "A shell's centre is the mean energy of the middle 80% of its filled states, over all its element's atoms, and its marks are the means around their 10% and 90% points. Its count includes its share of the bonds, so a formally empty shell has one too.", "Energies are from the Fermi level, and states are counted down to −12 eV, or −17 for Sc 3d. A shell may have gaps between its marks, so its centre is a mean and needn't be a level. Weight in a distant band can pull a mark far out, and the centre too.", "Densities of states are of both spins, and are converged to about 5%, except beside narrow peaks and in dips. Those at the Fermi level are averaged over about 0.1 eV, so beside a steep edge they take in its tail.", "The rest of the states lies in shells that aren't named, such as most elements' outer s, or in no orbital, as between the atoms. Most metals' empty p shells aren't projected on, so their neighbours' counts and shares take in part of that weight.", "The d shell of Sc is wide enough to take in part of the neighbours' states, so its weight in the filled states and at the Fermi level can be too high.", "These states are calculated without spin–orbit coupling, which would split Au 5d and Pt 5d.", "The remaining notes are on the crystal's structure and ground state.", "r²SCAN can give a metal moments that are too large, or that the real one lacks, and can choose the wrong order."], "caution": "The crystal's structure or ground state is in some doubt; see the notes after the results.", "values": {"filled_shells": {"Sc 3d": {"electrons_per_atom": 1.9, "centre_eV": -1.62, "lower_mark_eV": -4.9, "upper_mark_eV": -0.4}, "Pt 5d": {"electrons_per_atom": 8.9, "centre_eV": -4.14, "lower_mark_eV": -4.3, "upper_mark_eV": -3.8}, "Au 5d": {"electrons_per_atom": 9.5, "centre_eV": -5.46, "lower_mark_eV": -5.7, "upper_mark_eV": -5.2}}, "states_at_the_fermi_level_per_eV_per_atom": 0.35, "mean_states_per_eV_per_atom_in_ranges_from_the_fermi_level": {"−1.5 to 0 eV": 0.78, "−0.3 to 0 eV": 0.43, "0 to 0.3 eV": 0.6, "0 to 1.5 eV": 1.47}, "shares_at_the_fermi_level_percent": {"Sc 3d": 80, "Pt 5d": 3, "Au 5d": 3, "the rest": 15}, "states_at_the_fermi_level_per_eV_per_atom_of_its_element": {"Sc 3d": 0.39, "Pt 5d": 0.11, "Au 5d": 0.05}}, "structure": {"cell": {"a": 16.156, "b": 4.784, "c": 6.425, "beta": 108.48}, "sites": [["Sc", "4i", 0.0924, 0, 0.4452], ["Sc", "4i", 0.1639, 0, 0.962], ["Sc", "4i", 0.302, 0, 0.6991], ["Sc", "4i", 0.4746, 0, 0.2211], ["Pt", "2a", 0, 0, 0], ["Au", "4i", 0.3172, 0, 0.2932]], "relaxed_in": "r²SCAN", "starting_structure": "a guess, made by putting other elements into a known structure and scaling its cell"}, "ground_state": {"method": "r²SCAN", "program": "our DFT code", "energy_above_hull_meV_per_atom": 26, "magnetic_order": "antiferromagnetic", "kind_of_order_is_decided_in_this_method": false}, "notes_on_the_results": {"notes": ["Within 1.5 eV of the Fermi level the density of states, per eV and atom and averaged over about 0.1 eV, is highest (2.27) at +0.70 eV. Within 1.5 eV of the Fermi level it is lowest (0.34) at −0.05 eV.", "The remaining notes are on the crystal's structure and ground state.", "The magnetic order is undecided, since the lowest states are too close to rank with confidence."]}, "run_times": {"this_property": ["Our DFT code, r²SCAN single point with density of states (22 atoms, 144 k-points, 700-point k-mesh for the density of states, spin-polarised): 9.3 min on 16 vCPUs (AMD EPYC)."]}}